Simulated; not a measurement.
{"material": "Pnma BaCl₂(101) on Pmn2₁ Cu₃AsS₄(110)", "family": "junctions of semiconductors and insulators", "design": {"substrate": "Cu3AsS4", "film": "BaCl2", "fit": 1}, "method": "One abrupt interface between two stoichiometric slabs in vacuum, at 0 K, with the film strained to the substrate. Indices are on the axes of each space group's standard setting. Each crystal was relaxed beforehand in r²SCAN+rVV10 in VASP. The learned potential PET-MAD ranked its faces and endings, and with D3 chose the arrangement, and but for magnetic metals and some other magnets set the film's thinning and inner displacements and each slab's far face, which DFT holds as they are. r²SCAN+rVV10 in our DFT code (PAW, 480 eV, dipole correction) relaxed up to 6 Å on each side of the interface, and the same atoms of each slab alone, for up to three pairs of endings. The values are those of the pair with the highest work of separation less the cost of its two cuts, which is the potential's less what the bare slabs gain in DFT. Band edges are those of the unstrained bulk crystals in HSE06, plus any spin–orbit shift from r²SCAN in VASP, lined up by the atoms' potentials in each slab's middle, and followed to the interface along any field there.", "check_against_measurements": {"summary": "The valence offsets were compared with published measurements on 103 pairs, whatever face was measured, and the conduction offsets on 40, many of them derived from measured gaps. They were 0.91 and 0.93 eV off (root mean square). Half of the valence offsets were within 0.38 eV, but 19 missed by over 1 eV, and the worst by 3.9 eV. Sorted afterwards, those with a face that is said to be made neutral by a partly filled plane, or with a warning of a field, did no better than predicting no change, and those with a gap of over 6 eV were about 1.2 eV off. The work and the dipole are unchecked. About a fifth of the library was added after this comparison: most of its magnets, ordered alloys and semimetals, every crystal of over 24 atoms, and those with Pr, Nd or a noble gas.", "properties": {"valence offset": {"bar": "missed, with a mean error in a change of 0.92 eV, against a bar of 0.35 and 1.76 for predicting no change", "least_change_taken_as_resolved": "0.95 eV"}, "conduction offset": {"bar": "missed, with a mean error in a change of 0.70 eV, against a bar of 0.35 and 1.42 for predicting no change", "least_change_taken_as_resolved": "0.95 eV"}}}, "warnings": ["Nothing tests how far the two crystals would react in time, or whether this interface could be grown. Other faces, endings or oxygen contents can give very different values."], "caution": "Some of these results are doubtful; see the notes after them.", "substrate": {"formula": "Cu3AsS4", "space_group": "Pmn2_1", "lattice_lengths_A": [7.335, 6.383, 6.107], "face": "(110)", "cells_in_the_ending": 1, "outer_planes_before_relaxing": "CuS, CuS at 0.4 Å, CuS at 1.2 Å, AsS at 1.6 Å", "on_the_relaxed_bare_face": "each element's outermost atom lies at a depth of 0.0 Å for S, 0.6 Å for Cu and 1.6 Å for As", "hse06_gap_eV": 0.97, "r2scan_rvv10_gap_without_spin_orbit_coupling_eV": 0.2, "spin_orbit_coupling_included": true, "bare_ionisation_energy_eV": 5.48, "bare_electron_affinity_eV": 4.51}, "film": {"formula": "BaCl2", "space_group": "Pnma", "lattice_lengths_A": [7.823, 4.708, 9.422], "face": "(101)", "cells_in_the_ending": 1, "outer_planes_before_relaxing": "Cl, Ba at 1.2 Å, Cl at 1.7 Å, Cl at 2.2 Å", "on_the_relaxed_bare_face": "each element's outermost atom lies at a depth of 0.0 Å for Cl and 1.3 Å for Ba", "note": "The lattice lengths are the unstrained crystal's, and the bare levels the strained film's.", "hse06_gap_eV": 6.25, "r2scan_rvv10_gap_without_spin_orbit_coupling_eV": 5.46, "spin_orbit_coupling_included": true, "bare_ionisation_energy_eV": 8.33, "bare_electron_affinity_eV": 2.08}, "fit": "2 cells of BaCl₂(101) on 2 of Cu₃AsS₄(110), with [010] along [1-10], in 118.8 Å² and 232 atoms; the film is strained by +3.3% and −0.3% in the plane and −1.4% along its normal", "values": {"valence_offset_eV": -2.6, "conduction_offset_eV": 2.68, "work_of_separation_J_per_m2": 0.34, "shortest_distance_across_A": 2.35, "interface_dipole_eV": 0.25, "alignment": "straddling (type I), with the lower conduction edge in Cu₃AsS₄ and the higher valence edge in Cu₃AsS₄"}, "standard_errors": {}, "definitions": {"valence_offset_eV": "The film's valence edge less the substrate's.", "conduction_offset_eV": "The film's conduction edge less the substrate's.", "work_of_separation_J_per_m2": "The energy to part the interface into two relaxed slabs, with the film still strained.", "shortest_distance_across_A": "The shortest distance between an atom of the substrate and one of the film.", "interface_dipole_eV": "How far joining raises the film's levels against the substrate's, from where a common vacuum level puts them."}, "search": ["the learned potential PET-MAD, with D3's dispersion, relaxed 64 placings of 2 pairs of endings, and has a work of separation of 0.34 J/m² for this one", "Cu₃AsS₄ ends, before relaxing and in one cell of its face, in CuS, CuS at 0.4 Å, CuS at 1.2 Å, AsS at 1.6 Å", "BaCl₂ ends, before relaxing and in one cell of its face, in Cl, Ba at 1.2 Å, Cl at 1.7 Å, Cl at 2.2 Å"], "other_endings": ["in the same DFT with BaCl₂ ending in Cl, BaCl at 2.0 Å, Cl at 2.9 Å, which ranks 0.11 J/m² behind: valence offset −2.69 eV, conduction offset +2.59 eV, dipole −0.30 eV and work of separation 0.24 J/m², with a bare ionisation energy of 7.88 eV for BaCl₂ and Cl–Cu nearest across (its joined cell's furthest atom, of Cl, moved 3.52 Å; less sure, for a rearranged joined cell and a rearranged bare slab)"], "bonding": "shortest distance across 2.35 Å (Cl–Cu, the film's atom first); contacts within 1.17 times their covalent radii and 0.7 Å of both atoms' shortest: Cl–Cu 1.7 per nm² at 2.35–2.38 Å, Ba–S 2.5 per nm² at 3.22–3.49 Å, Ba–Cu 0.8 per nm² at 3.49 Å", "structure": {"cell_A": [[0.0, 9.723, 0.0], [-12.215, 0.0, 0.0], [0.0, 0.0, 56.0]], "symbols": "Cu S S Cu Cu S As S S As S Cu Cu S S Cu Cu S S Cu Cu S As S S As S Cu Cu S S Cu Cu S S Cu Cu S As S S As S Cu Cu S S Cu Cu S S Cu Cu S As S S As S Cu Cu S S Cu Cu S S Cu Cu S As S S As S Cu Cu S S Cu Cu S S Cu Cu S As S S As S Cu Cu S S Cu Cu S S Cu Cu S As S S As S Cu Cu S S Cu Cu S S Cu Cu S As S S As S Cu Cu S S Cu Cu S S Cu Cu S As S S As S Cu Cu S S Cu Cu S S Cu Cu S As S S As S Cu Cu S S Cu Cl Ba Cl Cl Cl Ba Ba Cl Cl Cl Ba Cl Cl Ba Cl Cl Cl Ba Ba Cl Cl Cl Ba Cl Cl Ba Cl Cl Cl Ba Ba Cl Cl Cl Ba Cl Cl Ba Cl Cl Cl Ba Ba Cl Cl Cl Ba Cl Cl Ba Cl Cl Cl Ba Ba Cl Cl Cl Ba Cl Cl Ba Cl Cl Cl Ba Ba Cl Cl Cl Ba Cl", "substrate_atoms": 160, "positions_from_the_learned_potential_A": [[-0.25, 2.41, 7.44], [-2.32, 2.03, 6.78], [-5.33, 4.37, 7.25], [-3.25, 3.8, 7.74], [-0.29, 8.49, 8.62], [-2.35, 8.4, 7.92], [-3.06, 0.7, 8.38], [-5.33, 0.65, 8.28], [-2.22, 5.04, 9.22], [-6.09, 4.95, 9.24], [-5.25, 6.98, 9.7], [-2.99, 7.12, 9.66], [-0.04, 1.44, 10.28], [-2.31, 1.43, 10.4], [-5.34, 3.53, 10.8], [-3.06, 3.56, 10.76], [-0.0, 7.72, 11.68], [-2.26, 7.72, 11.69], [-5.35, 0.12, 12.0], [-3.1, 0.06, 12.04], [-0.04, 4.27, 12.79], [-2.3, 4.24, 12.85], [-3.05, 6.32, 13.24], [-5.29, 6.31, 13.26], [-2.24, 0.81, 13.99], [-6.11, 0.79, 14.01], [-5.35, 2.87, 14.4], [-3.1, 2.85, 14.46], [-0.04, 7.05, 15.22], [-2.3, 7.0, 15.25], [-5.33, 9.14, 15.59], [-3.06, 9.14, 15.59], [-0.01, 3.51, 16.48], [-2.27, 3.51, 16.48], [-5.35, 5.65, 16.82], [-3.1, 5.6, 16.85], [-0.04, 0.08, 17.61], [-2.3, 0.05, 17.66], [-3.05, 2.13, 18.06], [-5.29, 2.12, 18.08], [-2.24, 6.34, 18.81], [-6.11, 6.33, 18.83], [-5.35, 8.41, 19.22], [-3.1, 8.38, 19.28], [-0.04, 2.86, 20.03], [-2.3, 2.81, 20.06], [-5.33, 4.95, 20.4], [-3.06, 4.95, 20.41], [-0.01, 9.04, 21.29], [-2.27, 9.04, 21.3], [-5.35, 1.46, 21.63], [-3.1, 1.41, 21.67], [-0.04, 5.61, 22.42], [-2.3, 5.59, 22.48], [-3.05, 7.67, 22.87], [-5.29, 7.65, 22.89], [-2.24, 2.15, 23.62], [-6.11, 2.14, 23.64], [-5.35, 4.22, 24.03], [-3.1, 4.19, 24.09], [-0.02, 8.41, 24.84], [-2.28, 8.33, 24.89], [-5.33, 0.74, 25.2], [-3.06, 0.72, 25.19], [-0.01, 4.94, 26.07], [-2.28, 4.94, 26.07], [-5.37, 7.01, 26.48], [-3.1, 7.01, 26.61], [-12.11, 1.41, 27.25], [-2.18, 1.44, 27.17], [-3.02, 3.46, 27.56], [-5.27, 3.38, 27.66], [-2.24, 7.82, 28.59], [-6.13, 7.76, 28.47], [-5.43, 0.06, 28.92], [-3.35, 9.69, 28.27], [-0.01, 4.46, 29.46], [-2.24, 4.15, 29.51], [-5.36, 6.46, 30.08], [-3.35, 6.05, 29.3], [-6.36, 2.41, 7.44], [-8.43, 2.03, 6.78], [-11.44, 4.37, 7.25], [-9.36, 3.8, 7.74], [-6.39, 8.49, 8.62], [-8.46, 8.4, 7.92], [-9.17, 0.7, 8.38], [-11.43, 0.65, 8.28], [-8.33, 5.04, 9.22], [-12.19, 4.95, 9.24], [-11.36, 6.98, 9.7], [-9.1, 7.12, 9.66], [-6.15, 1.44, 10.28], [-8.42, 1.43, 10.4], [-11.45, 3.53, 10.8], [-9.17, 3.56, 10.76], [-6.11, 7.72, 11.68], [-8.37, 7.72, 11.69], [-11.46, 0.12, 12.0], [-9.2, 0.06, 12.04], [-6.15, 4.27, 12.79], [-8.41, 4.24, 12.85], [-9.16, 6.32, 13.24], [-11.4, 6.31, 13.26], [-8.34, 0.81, 13.99], [-12.21, 0.79, 14.01], [-11.46, 2.87, 14.4], [-9.2, 2.85, 14.46], [-6.15, 7.05, 15.22], [-8.41, 7.0, 15.25], [-11.44, 9.14, 15.59], [-9.17, 9.14, 15.59], [-6.11, 3.51, 16.48], [-8.38, 3.51, 16.48], [-11.46, 5.65, 16.82], [-9.2, 5.6, 16.85], [-6.15, 0.08, 17.61], [-8.41, 0.05, 17.66], [-9.16, 2.13, 18.06], [-11.4, 2.12, 18.08], [-8.34, 6.34, 18.81], [-12.21, 6.33, 18.83], [-11.46, 8.41, 19.22], [-9.2, 8.38, 19.28], [-6.15, 2.86, 20.03], [-8.41, 2.81, 20.06], [-11.44, 4.95, 20.4], [-9.17, 4.95, 20.41], [-6.11, 9.04, 21.29], [-8.38, 9.04, 21.3], [-11.46, 1.46, 21.63], [-9.2, 1.41, 21.67], [-6.15, 5.61, 22.42], [-8.41, 5.59, 22.48], [-9.16, 7.67, 22.87], [-11.4, 7.65, 22.89], [-8.34, 2.15, 23.62], [-12.21, 2.14, 23.64], [-11.46, 4.22, 24.03], [-9.2, 4.19, 24.09], [-6.15, 8.38, 24.85], [-8.4, 8.34, 24.88], [-11.4, 0.76, 25.21], [-9.13, 0.76, 25.25], [-6.1, 4.87, 26.13], [-8.37, 4.88, 26.1], [-11.43, 7.04, 26.45], [-9.17, 6.96, 26.55], [-6.17, 1.34, 27.21], [-8.43, 1.39, 27.35], [-9.14, 3.49, 27.68], [-11.36, 3.52, 27.61], [-8.37, 7.84, 28.49], [-12.15, 7.81, 28.44], [-11.54, 0.1, 28.99], [-9.29, 0.12, 29.02], [-6.23, 4.64, 29.16], [-8.33, 4.15, 29.65], [-11.45, 6.48, 30.11], [-9.35, 6.12, 29.47], [-6.08, 5.18, 49.22], [-3.41, 5.17, 47.88], [-1.55, 7.6, 47.93], [-10.67, 5.16, 47.01], [-5.13, 7.6, 46.65], [-7.63, 5.16, 46.69], [-11.84, 7.58, 45.35], [-2.26, 5.17, 45.03], [-8.62, 7.59, 44.87], [-5.9, 5.16, 44.19], [-4.04, 7.6, 43.69], [-11.04, 5.15, 43.44], [-1.25, 7.6, 42.51], [-8.25, 5.15, 42.17], [-6.38, 7.59, 41.71], [-3.63, 5.17, 41.2], [-10.03, 7.59, 40.87], [-0.46, 5.17, 40.79], [-4.61, 7.58, 39.23], [-7.26, 5.16, 39.15], [-1.44, 7.58, 38.82], [-10.9, 5.16, 38.31], [-9.03, 7.6, 37.84], [-3.81, 5.15, 37.5], [-6.25, 7.63, 36.62], [-1.01, 5.18, 36.26], [-11.33, 7.6, 35.81], [-8.7, 5.16, 35.08], [-2.81, 7.67, 34.98], [-5.54, 5.18, 34.84], [-9.64, 7.7, 33.22], [-12.18, 5.39, 33.26], [-6.6, 7.55, 33.13], [-3.56, 5.1, 32.52], [-1.89, 7.55, 32.03], [-8.77, 0.26, 31.32], [-6.08, 0.31, 49.22], [-3.41, 0.31, 47.88], [-1.55, 2.74, 47.93], [-10.67, 0.29, 47.01], [-5.13, 2.74, 46.65], [-7.63, 0.3, 46.69], [-11.84, 2.72, 45.35], [-2.26, 0.31, 45.03], [-8.62, 2.73, 44.87], [-5.9, 0.3, 44.19], [-4.04, 2.73, 43.69], [-11.04, 0.29, 43.44], [-1.25, 2.74, 42.51], [-8.25, 0.29, 42.17], [-6.38, 2.73, 41.71], [-3.63, 0.31, 41.2], [-10.03, 2.73, 40.87], [-0.46, 0.31, 40.79], [-4.61, 2.72, 39.23], [-7.26, 0.3, 39.15], [-1.44, 2.72, 38.82], [-10.9, 0.3, 38.31], [-9.03, 2.74, 37.84], [-3.81, 0.29, 37.5], [-6.27, 2.69, 36.59], [-1.01, 0.27, 36.3], [-11.37, 2.71, 35.6], [-8.65, 0.28, 35.2], [-2.81, 2.64, 35.14], [-5.44, 0.28, 34.68], [-9.36, 2.62, 33.19], [-12.21, 0.04, 33.17], [-6.36, 2.78, 33.0], [-3.63, 0.3, 32.06], [-1.77, 2.65, 32.32], [-11.34, 2.84, 30.95]], "relaxed_positions_A": [[-0.25, 2.41, 7.44], [-2.32, 2.03, 6.78], [-5.33, 4.37, 7.25], [-3.25, 3.8, 7.74], [-0.29, 8.49, 8.62], [-2.35, 8.4, 7.92], [-3.06, 0.7, 8.38], [-5.33, 0.65, 8.28], [-2.22, 5.04, 9.22], [-6.09, 4.95, 9.24], [-5.25, 6.98, 9.7], [-2.99, 7.12, 9.66], [-0.04, 1.44, 10.28], [-2.31, 1.43, 10.4], [-5.34, 3.53, 10.8], [-3.06, 3.56, 10.76], [-0.0, 7.72, 11.68], [-2.26, 7.72, 11.69], [-5.35, 0.12, 12.0], [-3.1, 0.06, 12.04], [-0.04, 4.27, 12.79], [-2.3, 4.24, 12.85], [-3.05, 6.32, 13.24], [-5.29, 6.31, 13.26], [-2.24, 0.81, 13.99], [-6.11, 0.79, 14.01], [-5.35, 2.87, 14.4], [-3.1, 2.85, 14.46], [-0.04, 7.05, 15.22], [-2.3, 7.0, 15.25], [-5.33, 9.14, 15.59], [-3.06, 9.14, 15.59], [-0.01, 3.51, 16.48], [-2.27, 3.51, 16.48], [-5.35, 5.65, 16.82], [-3.1, 5.6, 16.85], [-0.04, 0.08, 17.61], [-2.3, 0.05, 17.66], [-3.05, 2.13, 18.06], [-5.29, 2.12, 18.08], [-2.24, 6.34, 18.81], [-6.11, 6.33, 18.83], [-5.35, 8.41, 19.22], [-3.1, 8.38, 19.28], [-0.04, 2.86, 20.03], [-2.3, 2.81, 20.06], [-5.33, 4.95, 20.4], [-3.06, 4.95, 20.41], [-0.01, 9.04, 21.29], [-2.27, 9.04, 21.3], [-5.35, 1.46, 21.63], [-3.1, 1.41, 21.67], [-0.04, 5.61, 22.42], [-2.3, 5.59, 22.48], [-3.05, 7.67, 22.87], [-5.29, 7.65, 22.89], [-2.24, 2.15, 23.62], [-6.11, 2.14, 23.64], [-5.35, 4.22, 24.03], [-3.1, 4.19, 24.09], [-0.04, 8.41, 24.84], [-2.29, 8.33, 24.9], [-5.33, 0.75, 25.21], [-3.07, 0.73, 25.19], [-0.02, 4.93, 26.07], [-2.27, 4.95, 26.06], [-5.36, 7.0, 26.46], [-3.11, 7.02, 26.62], [-12.13, 1.42, 27.25], [-2.18, 1.44, 27.18], [-3.02, 3.47, 27.57], [-5.28, 3.38, 27.67], [-2.22, 7.8, 28.6], [-6.12, 7.74, 28.47], [-5.42, 0.05, 28.9], [-3.33, 9.67, 28.27], [-0.03, 4.44, 29.45], [-2.25, 4.14, 29.52], [-5.37, 6.44, 30.09], [-3.36, 6.04, 29.29], [-6.36, 2.41, 7.44], [-8.43, 2.03, 6.78], [-11.44, 4.37, 7.25], [-9.36, 3.8, 7.74], [-6.39, 8.49, 8.62], [-8.46, 8.4, 7.92], [-9.17, 0.7, 8.38], [-11.43, 0.65, 8.28], [-8.33, 5.04, 9.22], [-12.19, 4.95, 9.24], [-11.36, 6.98, 9.7], [-9.1, 7.12, 9.66], [-6.15, 1.44, 10.28], [-8.42, 1.43, 10.4], [-11.45, 3.53, 10.8], [-9.17, 3.56, 10.76], [-6.11, 7.72, 11.68], [-8.37, 7.72, 11.69], [-11.46, 0.12, 12.0], [-9.2, 0.06, 12.04], [-6.15, 4.27, 12.79], [-8.41, 4.24, 12.85], [-9.16, 6.32, 13.24], [-11.4, 6.31, 13.26], [-8.34, 0.81, 13.99], [-12.21, 0.79, 14.01], [-11.46, 2.87, 14.4], [-9.2, 2.85, 14.46], [-6.15, 7.05, 15.22], [-8.41, 7.0, 15.25], [-11.44, 9.14, 15.59], [-9.17, 9.14, 15.59], [-6.11, 3.51, 16.48], [-8.38, 3.51, 16.48], [-11.46, 5.65, 16.82], [-9.2, 5.6, 16.85], [-6.15, 0.08, 17.61], [-8.41, 0.05, 17.66], [-9.16, 2.13, 18.06], [-11.4, 2.12, 18.08], [-8.34, 6.34, 18.81], [-12.21, 6.33, 18.83], [-11.46, 8.41, 19.22], [-9.2, 8.38, 19.28], [-6.15, 2.86, 20.03], [-8.41, 2.81, 20.06], [-11.44, 4.95, 20.4], [-9.17, 4.95, 20.41], [-6.11, 9.04, 21.29], [-8.38, 9.04, 21.3], [-11.46, 1.46, 21.63], [-9.2, 1.41, 21.67], [-6.15, 5.61, 22.42], [-8.41, 5.59, 22.48], [-9.16, 7.67, 22.87], [-11.4, 7.65, 22.89], [-8.34, 2.15, 23.62], [-12.21, 2.14, 23.64], [-11.46, 4.22, 24.03], [-9.2, 4.19, 24.09], [-6.15, 8.38, 24.85], [-8.41, 8.35, 24.89], [-11.41, 0.76, 25.21], [-9.14, 0.77, 25.26], [-6.1, 4.85, 26.13], [-8.37, 4.89, 26.09], [-11.43, 7.03, 26.43], [-9.17, 6.97, 26.55], [-6.19, 1.35, 27.22], [-8.44, 1.4, 27.36], [-9.13, 3.5, 27.68], [-11.36, 3.52, 27.61], [-8.37, 7.84, 28.48], [-12.14, 7.81, 28.43], [-11.54, 0.1, 28.96], [-9.27, 0.11, 29.04], [-6.24, 4.61, 29.19], [-8.34, 4.16, 29.67], [-11.46, 6.47, 30.09], [-9.35, 6.13, 29.46], [-6.09, 5.17, 49.21], [-3.41, 5.16, 47.86], [-1.56, 7.59, 47.92], [-10.68, 5.15, 47.0], [-5.14, 7.59, 46.63], [-7.63, 5.16, 46.68], [-11.84, 7.58, 45.33], [-2.27, 5.16, 45.02], [-8.63, 7.58, 44.85], [-5.9, 5.16, 44.18], [-4.04, 7.59, 43.68], [-11.05, 5.15, 43.43], [-1.26, 7.59, 42.5], [-8.26, 5.15, 42.16], [-6.39, 7.59, 41.7], [-3.64, 5.16, 41.19], [-10.03, 7.58, 40.86], [-0.46, 5.16, 40.78], [-4.62, 7.58, 39.21], [-7.27, 5.15, 39.13], [-1.44, 7.57, 38.8], [-10.91, 5.15, 38.3], [-9.04, 7.59, 37.83], [-3.82, 5.15, 37.49], [-6.26, 7.62, 36.62], [-1.01, 5.17, 36.26], [-11.35, 7.59, 35.81], [-8.71, 5.15, 35.09], [-2.81, 7.67, 34.99], [-5.54, 5.17, 34.85], [-9.64, 7.7, 33.26], [-12.16, 5.38, 33.26], [-6.61, 7.54, 33.14], [-3.54, 5.1, 32.54], [-1.88, 7.55, 32.07], [-8.77, 0.25, 31.33], [-6.09, 0.31, 49.21], [-3.41, 0.3, 47.86], [-1.56, 2.73, 47.92], [-10.68, 0.29, 47.0], [-5.14, 2.73, 46.63], [-7.63, 0.29, 46.68], [-11.84, 2.72, 45.33], [-2.27, 0.3, 45.02], [-8.63, 2.72, 44.85], [-5.9, 0.3, 44.18], [-4.04, 2.73, 43.68], [-11.05, 0.29, 43.43], [-1.26, 2.73, 42.5], [-8.26, 0.28, 42.16], [-6.39, 2.72, 41.7], [-3.64, 0.3, 41.19], [-10.03, 2.72, 40.86], [-0.46, 0.3, 40.78], [-4.62, 2.72, 39.21], [-7.27, 0.29, 39.13], [-1.44, 2.71, 38.8], [-10.91, 0.29, 38.3], [-9.04, 2.73, 37.83], [-3.82, 0.29, 37.49], [-6.28, 2.68, 36.58], [-1.02, 0.26, 36.31], [-11.39, 2.7, 35.6], [-8.65, 0.28, 35.21], [-2.82, 2.63, 35.13], [-5.44, 0.28, 34.69], [-9.37, 2.61, 33.21], [-12.2, 0.05, 33.18], [-6.37, 2.79, 33.0], [-3.62, 0.29, 32.08], [-1.75, 2.64, 32.34], [-11.35, 2.82, 30.94]], "largest_force_eV_per_A": 0.026}, "notes_on_the_results": {"warnings": ["The joined cell has rearranged, moving an atom of Cl in BaCl₂ by 3.5 Å, and another search could end elsewhere."]}, "run_times": ["structure search with the learned potential PET-MAD and D3 (232 atoms): 349 s on 16 vCPUs (Intel Xeon).", "r²SCAN+rVV10 potentials and edges of a bulk crystal in our DFT code, 2 runs (12 to 16 atoms): 4 to 9 s each on 16 vCPUs (AMD EPYC).", "HSE06 band edges of a bulk crystal in our DFT code, 2 runs (12 to 16 atoms): 7 to 26 s each on 16 vCPUs (AMD EPYC, Intel Xeon).", "r²SCAN+rVV10 relaxation of a slab in our DFT code, 5 runs (72 to 232 atoms): 73 to 1,205 s each on 16 vCPUs (Intel Xeon).", "r²SCAN+rVV10 single point of a slab in our DFT code, 5 runs (72 to 232 atoms): 41 to 434 s each on 16 vCPUs (Intel Xeon)."]}